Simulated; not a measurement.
{"subject": "Segregation of Ta to the Σ3 (112)[1-10] symmetric tilt boundary of Rh (fcc)", "series": ["Guests at the Σ3 (112)[1-10] symmetric tilt boundary of Rh (fcc), in which the guest changes", "Ta at the grain boundaries of Rh (fcc), in which the boundary changes", "Ta at the Σ3 (112)[1-10] symmetric tilt boundary of fcc metals, in which the host changes"], "method": "Plane-wave PAW r²SCAN, at a cutoff of 450 eV, with no spin–orbit coupling, zero-point energy or entropy. The periodic cell has 128 sites and one guest for every 0.71 nm² of the boundary, 8.5 Å from its images. Its size is fixed, and its second boundary, whose atoms are held, is 12.6 Å away. The learned potential PET-MAD proposed forms at the boundary from 20 starts. r²SCAN relaxed 6 of those forms, mostly the likeliest to be lowest. The perfect crystal, in a cell of 108 sites, was searched likewise. The starts had the guest both on sites and in holes, and an atom that it replaces goes to the perfect crystal. One of the forms at the boundary came instead from our search for this guest's hops. A guest beside a vacancy wasn't tried, and a large one may lie lower there. Relaxations ran to 0.015 eV/Å, looser than the program's default, on 5 k-points with a Gaussian smearing of 0.25 eV. Each energy is a single point on 33 k-points, at a smearing of 0.15 eV, with a search for lower electronic states, extrapolated to no smearing. In those the program solves a few k-points and interpolates to the rest, which isn't its default, and the search's trials take a coarser mesh. The other cells' meshes are about as dense. The other methods are such single points on r²SCAN's lowest structures, scaled to their own volume of Rh: PBEsol (360 eV, lengths × 0.9943) and RPBE (360 eV, lengths × 1.0142). Neighbours are an element's atoms up to 1.25 times as far as its nearest. A segregation energy is a form's energy less that of the guest's lowest form in the perfect crystal, so a negative one means that the boundary binds it. Whether the guest would dissolve or precipitate isn't tested.", "known_errors": "In our tests on 14 cases in metals, twice the area moved the lowest segregation energy by 0.04 eV on average (6% of the mean size, and at most 0.20 eV), and the change in the work of separation by 0.05 eV on average (5% of the mean size, and at most 0.39 eV). Harder searches on other potentials found a form over 0.05 eV lower, in the bulk or at the boundary, in none of 40 random cases, and on the faces in 1 of 40.", "lab_check": "This sort missed its lab check, of segregation energies in metals. Differences between guests' enthalpies in one metal were off by 0.43 eV, or 139% of their measured size. The median of three of our higher-energy boundaries stood for a polycrystal. Ours is the lowest site's energy at 0 K, while a measurement is made hot, and averages over many sites.", "clean_boundary": {"method": "r²SCAN", "crystal": "fcc", "sigma": 3, "disorientation_deg": 60.0, "energy_J_m2": 0.969, "excess_volume_A": 0.21, "work_of_separation_J_m2": 4.25, "roomiest_hole_radius_A": 2.03, "roomiest_hole_radius_in_the_bulk_A": 1.9, "repeat_in_coincidence_cells": 1, "found_by": "A search of 2,551 trials on interatomic potentials, ranked by the learned PET-MAD, varied the grains' slide, the boundary's number of atoms and its repeat, at the crystal's composition. r²SCAN relaxed the lowest candidates, and this is the lowest of those that ended soundly, or the simplest that ties with it."}, "in_the_perfect_crystal": [{"form": "in place of Rh", "r²SCAN": {"site_without_the_guest": {"neighbours": "12 Rh at a mean 2.69 Å", "Voronoi_volume_A3": 13.7}, "guest_to_neighbours_A": {"Rh": [2.69, 2.69, 2.69, 2.69, 2.69, 2.69, 2.69, 2.69, 2.69, 2.69, 2.69, 2.69]}, "guest_Voronoi_volume_A3": 13.7, "largest_move_of_the_host_A": 0.03, "guest_Bader_charge_e": 1.62}}], "at_the_boundary": [{"form": "in place of Rh, 4.3 Å from the plane", "such_places_per_nm2": 11.31, "r²SCAN": {"site_without_the_guest": {"neighbours": "12 Rh at a mean 2.69 Å", "Voronoi_volume_A3": 13.8}, "guest_to_neighbours_A": {"Rh": [2.65, 2.65, 2.65, 2.68, 2.68, 2.7, 2.7, 2.72, 2.72, 2.73, 2.74, 2.76]}, "guest_Voronoi_volume_A3": 13.9, "largest_move_of_the_host_A": 0.04, "guest_Bader_charge_e": 1.63, "segregation_energy_eV": -0.1}}, {"form": "in place of Rh, 3.6 Å from the plane", "such_places_per_nm2": 11.31, "r²SCAN": {"site_without_the_guest": {"neighbours": "12 Rh at a mean 2.69 Å", "Voronoi_volume_A3": 13.7}, "guest_to_neighbours_A": {"Rh": [2.66, 2.66, 2.66, 2.66, 2.69, 2.69, 2.69, 2.69, 2.69, 2.72, 2.72, 2.75]}, "guest_Voronoi_volume_A3": 13.8, "largest_move_of_the_host_A": 0.06, "guest_Bader_charge_e": 1.62, "segregation_energy_eV": 0.1}}, {"form": "in place of Rh, 2.8 Å from the plane (the tightest site)", "such_places_per_nm2": 11.31, "r²SCAN": {"site_without_the_guest": {"neighbours": "12 Rh at a mean 2.68 Å", "Voronoi_volume_A3": 13.6}, "guest_to_neighbours_A": {"Rh": [2.64, 2.65, 2.65, 2.67, 2.68, 2.68, 2.68, 2.68, 2.72, 2.72, 2.73, 2.73]}, "guest_Voronoi_volume_A3": 13.7, "largest_move_of_the_host_A": 0.06, "guest_Bader_charge_e": 1.6, "segregation_energy_eV": 0.12}}, {"form": "in place of Rh, 1.4 Å from the plane", "such_places_per_nm2": 11.31, "r²SCAN": {"site_without_the_guest": {"neighbours": "11 Rh at a mean 2.65 Å", "Voronoi_volume_A3": 13.8}, "guest_to_neighbours_A": {"Rh": [2.59, 2.59, 2.63, 2.63, 2.66, 2.69, 2.69, 2.7, 2.7, 2.73, 2.73]}, "guest_Voronoi_volume_A3": 14.1, "largest_move_of_the_host_A": 0.08, "guest_Bader_charge_e": 1.6, "segregation_energy_eV": 0.13}}, {"form": "in place of Rh, 2.0 Å from the plane (the roomiest site)", "such_places_per_nm2": 11.31, "r²SCAN": {"site_without_the_guest": {"neighbours": "11 Rh at a mean 2.70 Å", "Voronoi_volume_A3": 14.8}, "guest_to_neighbours_A": {"Rh": [2.62, 2.67, 2.67, 2.69, 2.69, 2.7, 2.71, 2.72, 2.81, 2.81, 2.89]}, "guest_Voronoi_volume_A3": 15.2, "largest_move_of_the_host_A": 0.11, "guest_Bader_charge_e": 1.62, "segregation_energy_eV": 0.17}}, {"form": "in place of Rh, 0.5 Å from the plane", "such_places_per_nm2": 11.31, "r²SCAN": {"site_without_the_guest": {"neighbours": "10 Rh at a mean 2.65 Å", "Voronoi_volume_A3": 14.6}, "guest_to_neighbours_A": {"Rh": [2.59, 2.59, 2.65, 2.65, 2.68, 2.69, 2.69, 2.7, 2.7, 2.71]}, "guest_Voronoi_volume_A3": 14.8, "largest_move_of_the_host_A": 0.05, "guest_Bader_charge_e": 1.6, "segregation_energy_eV": 0.2}}], "lowest_form": {"segregation_energy_eV": {"r²SCAN": -0.1, "PBEsol": -0.11, "RPBE": -0.09}, "agreement": "The methods agree on the sign. In r²SCAN, PBEsol and RPBE the boundary binds the guest. They span 0.02 eV, or 18% of the largest."}, "cohesion": {"method": "The cell is parted at the weakest cut that was found for the clean boundary (others may be as weak) by 13 Å of vacuum, with a dipole correction, and relaxed. The change in the work of separation is the guest's energy on the faces less that in its lowest form at the boundary (Rice and Wang's measure), so a positive one strengthens it and a negative one embrittles it. This is ideal brittle parting, with no plasticity, and it matters only as far as the guest gathers there. r²SCAN relaxed 3 of the potential's forms on the faces.", "lab_check": "This sort passed its lab check, of the sign of a guest's effect on cohesion in metals. Most of those measurements are loose, and the size of the change is unchecked.", "with_the_guest_in_its_lowest_form_on_or_just_under_either_face": {"form": "in place of Rh, 2.1 Å beneath the outermost plane of a face", "r²SCAN": {"site_without_the_guest": {"neighbours": "12 Rh at a mean 2.67 Å", "Voronoi_volume_A3": 13.5}, "guest_to_neighbours_A": {"Rh": [2.57, 2.57, 2.64, 2.67, 2.67, 2.7, 2.7, 2.71, 2.74, 2.74, 2.74, 2.74]}, "guest_Voronoi_volume_A3": 13.6, "largest_move_of_the_host_A": 0.07, "guest_Bader_charge_e": 1.66, "change_in_work_function_eV": -0.07, "segregation_energy_eV": -0.28}, "change_in_work_of_separation_eV_per_guest": {"r²SCAN": -0.17, "PBEsol": -0.17, "RPBE": -0.17}, "at_this_coverage": {"r²SCAN": {"J_m2": -0.04, "percent_of_the_clean_work": -0.9}}, "agreement": "The methods agree on the sign. In r²SCAN, PBEsol and RPBE it lowers the work of separation of the boundary. They span 0.00 eV, or 0% of the largest."}, "with_the_guest_left_where_that_cut_finds_it": "That cut misses the guest, which stays 3.6 Å under a face."}, "structure": {"about": "The lowest form at the boundary, relaxed in r²SCAN, in Å, from the guest outwards. The boundary is normal to z.", "cell": [[5.375, 6.583, 0.0], [-5.375, 6.583, 0.0], [0.0, 0.0, 25.238]], "atoms": "Ta 0.00 0.00 0.00; Rh 0.00 2.20 1.47; Rh 1.35 -2.19 0.64; Rh -1.35 -2.19 0.64; Rh -2.68 0.01 -0.05; Rh 2.68 0.01 -0.05; Rh 1.37 0.04 2.33; Rh -1.37 0.04 2.33; Rh 1.34 2.20 -0.86; Rh -1.34 2.20 -0.86; Rh 1.34 0.01 -2.38; Rh -1.34 0.01 -2.38; Rh 0.00 -2.19 -1.67; Rh 0.00 -2.19 2.93; Rh 2.67 2.17 1.48; Rh -2.68 2.17 1.48; Rh -2.67 -2.17 -1.68; Rh 2.67 -2.17 -1.68; Rh 0.00 2.19 -3.18; Rh 2.69 -2.20 2.94; Rh -2.69 -2.20 2.94; Rh 1.34 2.27 3.77; Rh -1.34 2.27 3.77; Rh 0.00 -4.38 1.47; Rh -1.34 4.40 0.64; Rh 1.34 4.40 0.64; Rh 4.04 0.03 2.32; Rh -4.04 0.03 2.32; Rh 1.34 -4.39 -0.86; Rh -1.35 -4.39 -0.87; Rh 4.03 0.01 -2.39; Rh -4.03 0.01 -2.39; Rh 0.00 -0.01 -4.69; Rh 0.00 4.39 -1.67; Rh 2.69 2.20 -3.18; Rh -2.69 2.20 -3.18; Rh 1.34 -2.20 -4.01; Rh -1.34 -2.20 -4.00; Rh 1.34 -1.05 4.83; Rh -1.34 -1.06 4.83; Rh 0.00 4.41 2.96; Rh 2.70 -0.01 -4.72; Rh -2.70 -0.01 -4.72; Rh 0.00 -4.41 -3.20; Rh 0.00 1.08 5.63; Rh 1.34 -4.32 3.75; Rh -1.35 -4.32 3.75; Rh 1.35 4.38 -4.00; Rh -1.35 4.38 -4.00; Rh -1.34 2.20 -5.52; Rh 1.34 2.20 -5.52; Rh 2.69 1.09 5.63; Rh -2.69 1.09 5.63; Rh 4.03 -1.04 4.83; Rh -4.03 -1.04 4.83; Rh 0.00 -6.57 -0.05; Rh 0.00 -2.22 -6.37; Rh -1.34 0.00 -6.99; Rh 1.34 0.00 -6.99; Rh -1.34 -4.39 -5.52; Rh 1.34 -4.38 -5.52; Rh 1.34 -3.28 6.26; Rh 0.00 -1.10 7.11; Rh -1.35 -3.28 6.27; Rh -1.34 3.31 6.27; Rh 1.34 3.31 6.27; Rh -2.69 -2.22 -6.37; Rh 2.69 -2.22 -6.37; Rh 2.69 -1.10 7.10; Rh -2.69 -1.10 7.11; Rh 0.00 4.36 -6.37; Rh 0.00 -5.49 5.63; Rh -4.03 0.00 -6.99; Rh 4.03 0.00 -6.99; Rh 0.00 6.57 -4.70; Rh 0.00 2.13 -7.80; Rh 1.34 1.10 7.93; Rh -1.34 1.10 7.93; Rh -2.69 2.13 -7.80; Rh 2.69 2.13 -7.80; Rh 0.00 -1.16 -8.87; Rh 4.03 1.10 7.93; Rh -4.03 1.10 7.93; Rh 0.00 5.48 7.11; Rh 0.00 -4.45 -7.80; Rh 0.00 3.29 8.63; Rh 0.00 -3.29 8.63; Rh -2.69 -1.16 -8.87; Rh 2.69 -1.16 -8.87; Rh 1.34 -1.10 9.44; Rh -1.34 -1.10 9.44; Rh 2.69 3.29 8.63; Rh 2.69 -3.29 8.63; Rh 0.00 1.09 10.24; Rh -1.34 -3.29 -9.68; Rh 1.34 -3.29 -9.68; Rh -1.34 3.29 -9.68; Rh 1.34 3.29 -9.68; Rh 4.03 -1.10 9.44; Rh -4.03 -1.10 9.44; Rh 0.00 1.07 -10.31; Rh 0.00 5.42 -8.87; Rh -2.69 1.09 10.24; Rh 2.69 1.09 10.24; Rh -2.69 1.07 -10.31; Rh 2.69 1.07 -10.31; Rh -1.34 -1.10 -11.15; Rh 1.34 -1.10 -11.15; Rh 1.34 -3.29 10.95; Rh 1.34 3.29 10.95; Rh -1.34 3.29 10.95; Rh -1.34 -3.29 10.95; Rh 0.00 -5.49 10.24; Rh 0.00 -5.51 -10.31; Rh 0.00 -1.10 11.75; Rh -4.03 -1.10 -11.15; Rh 4.03 -1.10 -11.15; Rh 2.69 -1.10 11.76; Rh -2.69 -1.10 11.76; Rh 0.00 3.28 -11.98; Rh 0.00 -3.31 -11.98; Rh 1.34 1.09 12.57; Rh -1.34 1.09 12.57; Rh -2.69 3.28 -11.98; Rh 2.69 3.28 -11.98; Rh 0.00 5.48 11.76; Rh 4.03 1.09 12.57; Rh -4.03 1.09 12.57"}, "run_times": ["relaxations with the learned potential PET-MAD, which propose the guest's sites, 3 runs (108 to 128 atoms): 155 to 209 s each on 16 vCPUs (AMD EPYC).", "r²SCAN relaxation, 12 runs (108 to 128 atoms): 100 to 1,026 s each on 8 vCPUs (AMD EPYC, AMD EPYC 9755, Intel Xeon).", "r²SCAN single point, with a search for lower electronic states, in the DFT code, 2 runs (108 to 128 atoms): 33 to 144 s each on one H200.", "r²SCAN single point, with a search for lower electronic states, in the DFT code, 3 runs (108 to 128 atoms): 37 to 187 s each on one H100.", "PBEsol stresses of the perfect crystal, for its lattice, in the DFT code (1 atoms): 6 s on 16 vCPUs (AMD EPYC).", "PBEsol single point, with a search for lower electronic states, in the DFT code, 2 runs (108 atoms): 144 to 240 s each on 8 vCPUs (AMD EPYC).", "RPBE stresses of the perfect crystal, for its lattice, in the DFT code (1 atoms): 5 s on 16 vCPUs (AMD EPYC).", "RPBE single point, with a search for lower electronic states, in the DFT code, 2 runs (108 atoms): 247 to 378 s each on 8 vCPUs (AMD EPYC).", "r²SCAN single point, with a search for lower electronic states, in the DFT code, 7 runs (128 atoms): 662 to 7,943 s each on 16 vCPUs (AMD EPYC, Intel Xeon).", "PBEsol single point, with a search for lower electronic states, in the DFT code, 3 runs (128 atoms): 28 to 30 s each on one H100.", "PBEsol single point, with a search for lower electronic states, in the DFT code (128 atoms): 25 s on one H200.", "RPBE single point, with a search for lower electronic states, in the DFT code, 3 runs (128 atoms): 22 to 35 s each on one H100.", "RPBE single point, with a search for lower electronic states, in the DFT code (128 atoms): 21 s on one H200.", "r²SCAN relaxation, 4 runs (128 atoms): 321 to 627 s each on 16 vCPUs (AMD EPYC, Intel Xeon).", "r²SCAN relaxation (128 atoms): 16 s on one H100.", "PBEsol single point, with a search for lower electronic states, in the DFT code (128 atoms): 897 s on 16 vCPUs (AMD EPYC).", "RPBE single point, with a search for lower electronic states, in the DFT code (128 atoms): 710 s on 16 vCPUs (Intel Xeon)."]}